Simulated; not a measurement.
{"property": "how strain changes a point defect's energies", "host": "wurtzite GaN", "formula": "GaN", "defect": "B on a site of Ga", "symbol": "B_Ga", "method": "Plane-wave PAW DFT, in a supercell of 300 sites with one k-point at Γ, Gaussian smearing of 0.01 eV and no symmetry, at 0 K and without vibrations, dispersion or spin–orbit coupling. Each charge starts from its own lowest site, structure and spin, which a search of many sites, rebonded shapes and random moves had found in r²SCAN and HSE06, without strain and with an older build. HSE06 relaxed the atoms to 0.005 eV/Å without strain, and to 0.01 at each strain of the series. DD-r²SCAN and r²SCAN each moved the atoms again, without strain. Each method has its own lattice and elastic constants, and its cutoff's middle is 510 eV in HSE06, 570 eV in DD-r²SCAN and 570 eV in r²SCAN. DD-r²SCAN is a dielectric-dependent global hybrid on r²SCAN, whose 18.4% of exact exchange is the inverse of r²SCAN's optical permittivity. G₀W₀ gives only the slope of the host's gap, on r²SCAN's orbitals and lattice and among 6×6×2 k-points, and warned that its gap or screening isn't converged. Each relaxed cell was searched for lower electronic states, with an open shell's net spin held. A strained one starts from the unstrained structure and magnetic order, so another form may come lower under strain. Dipoles come from the stress less the perfect supercell's, averaged over the defect's own symmetry. Charged formation energies have Kumagai and Oba's correction, with r²SCAN's static permittivity and its slope in the strain. Their dipoles take the band edge's own slope, in place of the program's estimated offset.", "known_error": "Against measurements, and as a share of their mean size, HSE06 missed the volumes of 12 dopants in Si, Ge, GaAs and diamond by 20% on average, the pressure shifts of 16 levels in Si, Ge, GaAs and InP by 19%, and the traceless dipoles of 6 defects in Si and diamond by 26%, with every clear sign right. Most of those levels' shifts are largely the band's own. No other host was checked, and so no oxide or nitride.", "definitions": "Strain and stress are positive in tension. The conventional cell's a lies along x and its b in the plane of x and y, and tensors are listed as xx, yy, zz, yz, xz and xy. The elastic dipole is minus the formation energy's slope in the strain, with the atoms' chemical potentials fixed. The relaxation volume is that energy's slope in the pressure, where 1 Å³ is 6.24 meV/GPa. It's the crystal's change of volume at a fixed number of sites. An atom's listed neighbours are only its nearest, and may leave out bonds that are over about a tenth longer. A charged defect's values depend on where its electrons go, and have the Fermi level tied to the valence band's top unless they name the conduction band. Where a strain splits either edge, dipoles and slopes take its mean, while the series takes the highest valence state and the lowest conduction one. Under biaxial strain the crystal is a film on the named plane with a free face, and under uniaxial stress a bar along the named direction with free sides, both by linear elasticity. The values hold only for the printed form and its copies under the host's symmetry. Any form on an unlike site or along an unlike bond (basal instead of along c, or the reverse) wasn't strained, though it can lie close in energy and have slopes of the other sign.", "notes": [], "host_crystal": {"space_group": "P6_3mc", "a_b_c_Å": {"HSE06": [3.185, 3.185, 5.178], "DD-r²SCAN": [3.171, 3.171, 5.157], "r²SCAN": [3.184, 3.184, 5.184]}, "volume_per_atom_Å3": {"HSE06": 11.37, "DD-r²SCAN": 11.23, "r²SCAN": 11.38}, "bulk_modulus_GPa": {"HSE06": 199, "DD-r²SCAN": 209, "r²SCAN": 196}, "elastic_constants_in_HSE06_GPa": {"C11": 368, "C12": 134, "C13": 96, "C33": 402, "C44": 101, "C66": 117}, "band_gap_eV": {"HSE06": 3.22, "DD-r²SCAN": 3.81, "r²SCAN": 2.37}, "gap_under_pressure_meV_per_GPa": {"HSE06": 38.6, "DD-r²SCAN": 37.6, "r²SCAN": 35.7, "G₀W₀": 46.2}, "dipole_to_add_per_unit_charge_for_the_conduction_band_in_HSE06_eV": [5.9, 5.9, 11.2, 0.0, 0.0, 0.0]}, "states": [{"charge": 1, "net_spin_μB": 1, "structure_in_HSE06": {"point_group_within_0.04_Å": "3m", "in_words": "One B has 3 N at 1.53 Å, and lies 0.50 Å from a site of Ga, which in the perfect crystal has 4 neighbours at a mean 1.95 Å. The host's other largest moves are N by 0.31 Å, N by 0.31 Å and N by 0.31 Å. The largest moments, in μB, are 0.71 on N.", "nearest_atoms_Å": ["B 0.00 0.00 0.00", "N 1.32 -0.76 -0.10", "N 0.00 1.53 -0.10", "N -1.32 -0.76 -0.10", "N 0.00 0.00 2.74"]}, "Bader_charges_and_volumes_in_HSE06": "B +2.23 e and 2.1 Å³; the perfect host's Ga +1.69 e and 9.1 Å³; the perfect host's N -1.69 e and 13.7 Å³", "elastic_dipole_eV": {"HSE06": [-11.2, -11.2, -1.9, 0.0, 0.0, 0.0], "DD-r²SCAN": [-11.3, -11.3, -2.0, 0.0, 0.0, 0.0], "r²SCAN": [-10.6, -10.6, -2.6, 0.0, 0.0, 0.0]}, "relaxation_volume_Å3": {"HSE06": -6.5, "DD-r²SCAN": -6.2, "r²SCAN": -6.5}, "relaxation_volume_with_the_Fermi_level_at_the_conduction_band_Å3": {"HSE06": -0.3, "DD-r²SCAN": -0.2, "r²SCAN": -0.8}, "slopes_of_the_formation_energy": {"meV_per_%_of_biaxial_strain": {"(0 0 1)": {"HSE06": 215, "DD-r²SCAN": 216, "r²SCAN": 200}}, "meV_per_%_of_strain_under_uniaxial_stress": {"[1 0 0]": {"HSE06": 73, "DD-r²SCAN": 73, "r²SCAN": 68}}}}, {"charge": 0, "net_spin_μB": 0, "structure_in_HSE06": {"point_group_within_0.1_Å": "3m", "in_words": "One B has 4 N at 1.66 to 1.67 Å, and lies on a site of Ga, which in the perfect crystal has 4 neighbours at a mean 1.95 Å.", "nearest_atoms_Å": ["B 0.00 0.00 0.00", "N 0.00 -1.57 -0.55", "N 1.36 0.78 -0.55", "N -1.36 0.78 -0.55", "N 0.00 0.00 1.67"]}, "Bader_charges_and_volumes_in_HSE06": "B +2.17 e and 2.1 Å³", "elastic_dipole_eV": {"HSE06": [-16.9, -16.9, -16.4, 0.0, 0.0, 0.0], "DD-r²SCAN": [-17.0, -17.0, -16.6, 0.0, 0.0, 0.0], "r²SCAN": [-16.3, -16.3, -15.9, 0.0, 0.0, 0.0]}, "relaxation_volume_Å3": {"HSE06": -13.5, "DD-r²SCAN": -13.0, "r²SCAN": -13.2}, "slopes_of_the_formation_energy": {"meV_per_%_of_biaxial_strain": {"(0 0 1)": {"HSE06": 259, "DD-r²SCAN": 260, "r²SCAN": 250}}, "meV_per_%_of_strain_under_uniaxial_stress": {"[1 0 0]": {"HSE06": 88, "DD-r²SCAN": 88, "r²SCAN": 85}}}}], "levels": [{"transition": "(+1/0)", "notes": ["In r²SCAN it lies outside the gap."], "above_the_valence_band_eV": {"HSE06": 0.03, "DD-r²SCAN": 0.3, "r²SCAN": -0.42}, "growth_of_its_distance_from_the_valence_band_meV_per_GPa": {"HSE06": -44, "DD-r²SCAN": -42, "r²SCAN": -42}, "growth_of_its_distance_from_the_conduction_band_meV_per_GPa": {"HSE06": 82, "DD-r²SCAN": 80, "r²SCAN": 77}}], "agreement_of_the_methods": "Each of the defect's volumes and slopes has 3 methods. Of the 9 that aren't close to zero, they agree on every sign, and their range is a median 4% of the largest size. They agree on the order of the charges' volumes.", "series_in_HSE06": {"hydrostatic_pressure": {"volume_change_%": [-1.5, 0.0, 1.5], "pressure_GPa": [3.09, 0.0, -2.88], "band_gap_eV": [3.341, 3.225, 3.11], "charge_+1": {"change_in_formation_energy_meV": [-126, 0, 116], "the_same_at_the_conduction_band_meV": [-10, 0, 1], "mean_distance_from_B_to_its_3_nearest_N_Å": [1.524, 1.53, 1.535]}, "charge_0": {"change_in_formation_energy_meV": [-256, 0, 246], "mean_distance_from_B_to_its_4_nearest_N_Å": [1.655, 1.664, 1.674]}, "(+1/0)_above_the_valence_band_eV": [-0.104, 0.026, 0.155], "notes": ["At -1.5%, (+1/0) lies in the valence band, so the charge +1 isn't stable in the gap there, though the supercell holds it."]}, "biaxial_strain_on_(0 0 1)": {"strain_%": [-2.0, -1.0, 0.0, 1.0, 2.0], "stress_GPa": [-9.77, -4.71, 0.0, 4.37, 8.4], "volume_change_per_unit_strain": 1.52, "band_gap_eV": [3.321, 3.282, 3.225, 3.094, 2.944], "rise_of_the_valence_top_beyond_its_mean_slope_meV": [15, 4, 0, 62, 137], "charge_+1": {"change_in_formation_energy_meV": [-430, -216, 0, 273, 549], "the_same_at_the_conduction_band_meV": [-334, -158, 0, 142, 268], "mean_distance_from_B_to_its_3_nearest_N_Å": [1.511, 1.521, 1.53, 1.539, 1.547]}, "charge_0": {"change_in_formation_energy_meV": [-543, -265, 0, 252, 489], "mean_distance_from_B_to_its_4_nearest_N_Å": [1.646, 1.655, 1.664, 1.674, 1.683]}, "(+1/0)_above_the_valence_band_eV": [-0.087, -0.024, 0.026, 0.005, -0.034], "notes": ["At -2%, -1% and +2%, (+1/0) lies in the valence band, so the charge +1 isn't stable in the gap there, though the supercell holds it."]}, "uniaxial_stress_along_[1 0 0]": {"strain_%": [-1.0, 0.0, 1.0], "stress_GPa": [-3.15, 0.0, 3.02], "volume_change_per_unit_strain": 0.52, "band_gap_eV": [3.206, 3.225, 3.166], "rise_of_the_valence_top_beyond_its_mean_slope_meV": [39, 0, 36], "charge_+1": {"change_in_formation_energy_meV": [-35, 0, 108], "the_same_at_the_conduction_band_meV": [-54, 0, 49], "mean_distance_from_B_to_its_3_nearest_N_Å": [1.527, 1.53, 1.533]}, "charge_0": {"change_in_formation_energy_meV": [-88, 0, 87], "mean_distance_from_B_to_its_4_nearest_N_Å": [1.661, 1.664, 1.668]}, "(+1/0)_above_the_valence_band_eV": [-0.028, 0.026, 0.005], "notes": ["At -1%, (+1/0) lies in the valence band, so the charge +1 isn't stable in the gap there, though the supercell holds it."]}}, "run_times": ["HSE06 relaxation and search for lower states of the perfect supercell, in the DFT code (300 atoms): 44 s on one H100.", "HSE06 relaxation and search for lower states, in the DFT code (300 atoms): 48 s on one H200.", "HSE06 relaxations and searches for lower states under strain of the perfect supercell, in the DFT code, 3 runs (300 atoms): 83 to 145 s each on one H200.", "HSE06 relaxations and searches for lower states under strain, in the DFT code, 2 runs (300 atoms): 307 to 329 s each on one H200.", "HSE06 relaxation and search for lower states, in the DFT code (300 atoms): 46 s on one H100.", "DD-r²SCAN relaxation and search for lower states of the perfect supercell, in the DFT code (300 atoms): 58 s on one H200.", "DD-r²SCAN relaxation and search for lower states, in the DFT code, 2 runs (300 atoms): 57 to 73 s each on one H200.", "r²SCAN relaxation and search for lower states of the perfect supercell, in the DFT code (300 atoms): 103 s on 32 vCPUs (AMD EPYC).", "r²SCAN relaxation and search for lower states, in the DFT code, 2 runs (300 atoms): 72 to 120 s each on 32 vCPUs (AMD EPYC)."]}